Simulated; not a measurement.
{"property": "nucleation of a metal on a surface: a small cluster, flat against heaped", "metal": "Mo", "atoms": 6, "substrate": "α-cristobalite SiO₂(101) with 4.9 single silanols per nm²", "series": ["Mo clusters on α-cristobalite SiO₂(101) with 4.9 single silanols per nm², by the number of atoms", "Clusters of 6 atoms on α-cristobalite SiO₂(101) with 4.9 single silanols per nm², by the metal", "Clusters of 6 Mo atoms, by the substrate"], "slab": "The slab was cut from the bulk crystal, with two sheets of tetrahedra. Its lowest layers are held at the bulk's places, and their cut bonds are capped with H. Its top was annealed with the learned potential PET-MAD-S 1.6, and r²SCAN+rVV10 then chose among several forms. Its cell has 112 atoms.", "method": "Plane-wave PAW DFT, with a dipole correction, a 2×2 k-mesh and 0.03 eV of Gaussian smearing, from which the energies are extrapolated to none. r²SCAN+rVV10 (cutoff 570 eV) chose the structures. PBEsol (510 eV) and rev-vdW-DF2 (510 eV) relaxed those again wherever they give a value, with no wider search. All are on r²SCAN+rVV10's lattice. HSE06+D3(BJ) (510 eV) gives single points on r²SCAN+rVV10's structures. In the DFT code each final energy had a search for lower electronic states with collinear spins, which doesn't try every magnetic order. There is no spin–orbit, zero-point or thermal term, and no vibrations were calculated. The free atom is in each method's lowest state, which needn't be the real atom's.", "search": "The learned potentials PET-MAD-S v1.6.0 and PET-OMat-S v1.0.0 (with D3) and a third one relaxed 506 random, grown and altered starts, and any that split or came within 4.3 Å of its periodic image was dropped. r²SCAN+rVV10 at 450 eV on a 1×1 k-mesh shifted off Γ began to relax 21 of their low structures, and went on with 12, of which 7 had the full settings. A potential also chose some of the relaxations' steps, but every structure here ends on DFT's own forces (at most 0.06 eV/Å, or 0.08 in the other relaxed methods).", "definitions": "A cluster is heaped if an atom sits on top of others, or stands over 1.2 Å above one and clearly further from the slab, so an upright one counts. Any other is called flat, and can be tilted, puckered or even three-dimensional. Either may be a saddle. One under which a bond of the slab has parted counts apart, as reacted. Reactions, alloying and defects weren't searched for. But for their difference, the energies are of the lower of flat and heaped, and a positive binding is a gain.", "known_errors": "This method missed our own marks against measurements. In r²SCAN+rVV10, dimers' binding on metals had a median error of 47% (0.09 eV; always guessing the measured median gives 34%), too strong in 6 of 14, with the right sign in 10 of 11 changes over 0.1 eV. Lone atoms' binding, nearly all on metals, had a median error of 26% (0.53 eV; always guessing the measured median gives 15%), too strong in 21 of 26, with the right sign in 48 of 62 changes over 0.1 eV. Whether the flat cluster of six is the lower gave the observed wetting in 50 of 59 pairs, and wrongly said 'wets' in 9 and 'does not wet' in 0, while guessing that metals alone are wetted gets 50. No nitride, silica or passivated face was among these. A search of twice the effort from another seed, on 25 random pairs of this sort, ended over 0.1 eV lower for 8 of 129 structures and as much higher for 1 (by at most 1.2 eV, or 11% of that one's binding against free atoms). It found 6 forms that the first hadn't, and missed 3. With a denser mesh (and a metal one layer thicker) or a wider sheet, the binding per atom of 12 clusters of four against free atoms moved by at most 0.09 eV (2%). Heaped less flat moved by at most 0.11 eV (10% of its mean size), but for one case whose new search missed the lowest heap, by 2.0 eV.", "doubts": ["Some of these results are doubtful; see the notes after them."], "energies_eV": {"binding per atom, against lone adatoms": {"r²SCAN+rVV10": 2.59, "PBEsol": 3.85, "rev-vdW-DF2": 3.56, "HSE06+D3(BJ)": 2.31}, "binding of the last atom, against a lone adatom": {"r²SCAN+rVV10": 3.59, "PBEsol": 4.7, "rev-vdW-DF2": 4.48}, "energy per atom over the bulk metal": {"r²SCAN+rVV10": 3.02, "PBEsol": 2.97, "rev-vdW-DF2": 2.86}, "binding per atom, against free atoms": {"r²SCAN+rVV10": 2.97, "PBEsol": 4.15, "rev-vdW-DF2": 3.9, "HSE06+D3(BJ)": 2.78}, "binding against two clusters, of 4 and 2 atoms": {"r²SCAN+rVV10": 4.17, "PBEsol": 4.54, "HSE06+D3(BJ)": 3.8}, "binding against two clusters, of 3 and 3 atoms": {"r²SCAN+rVV10": 6.14, "PBEsol": 6.1, "rev-vdW-DF2": 5.9}}, "agreement_on_the_sign": {"binding per atom, against lone adatoms": "all 4 methods agree"}, "forms_not_found": {"flat": "Of the flat structures that r²SCAN+rVV10 followed, 7 became heaped."}, "reacted_over_the_lowest_intact_in_r²SCAN+rVV10_eV": -2.19, "structures_in_r²SCAN+rVV10": {"surface_cell_ang": [[12.86, 0.0], [-2.05, 12.69]], "heaped": {"shape": "three-dimensional", "raised_atoms": 3, "distances_between_neighbours_ang": [2.19, 2.27, 2.3, 2.34, 2.35, 2.46, 2.5, 2.64, 2.64, 2.7, 2.77, 2.77], "each_atom's_nearest_in_the_slab_ang": ["O 2.32, H 2.62", "H 3.40", "O 2.25", "O 2.30", "H 3.44", "H 4.21"], "heights_over_the_clean_slab's_highest_atom_but_H_ang": [0.88, 3.28, 1.28, 1.39, 2.78, 3.54], "largest_move_of_a_slab_atom_but_H_ang": 0.41, "bader_charge_e": 0.23, "atoms'_Hirshfeld_moments_muB": [0.0, 0.0, 0.0, 0.0, 0.0, 0.0], "moment_of_the_cell_muB": 0.0, "highest_filled_and_lowest_empty_level_on_the_mesh_from_the_vacuum_eV": [-3.33, -2.47], "binding_within_the_cluster_lifted_off_and_frozen_eV": 15.17, "binding_of_that_frozen_cluster_to_the_slab_eV": 2.65, "distance_to_its_periodic_image_ang": 9.9, "atoms_from_its_middle_ang": ["Mo -0.51 -1.12 -1.31", "Mo 0.87 1.07 1.08", "Mo 1.48 -0.31 -0.91", "Mo -0.47 1.47 -0.80", "Mo -1.62 -0.01 0.59", "Mo 0.25 -1.10 1.35"], "nearest_slab_atoms_ang": ["O 3.08 -0.47 -2.48", "O -0.92 2.88 -2.55", "O -1.20 -1.50 -3.50", "H -2.57 -2.72 -1.31", "H 4.00 -0.29 -2.23", "H -0.98 3.85 -2.44", "H 2.10 2.56 -1.71", "O -2.63 -3.25 -2.13", "Si -0.19 -0.66 -4.50", "Si -2.51 -2.50 -3.56"]}, "reacted": {"shape": "three-dimensional", "distances_between_neighbours_ang": [2.27, 2.29, 2.3, 2.32, 2.38, 2.46, 2.52, 2.54, 2.64, 2.69, 2.78, 2.78, 3.37], "each_atom's_nearest_in_the_slab_ang": ["H 3.66", "H 3.54", "H 1.87, O 2.07", "H 2.37", "O 2.34", "H 1.91, O 2.31"], "heights_over_the_clean_slab's_highest_atom_but_H_ang": [3.23, 3.04, 1.52, 4.05, 1.28, 1.67], "slab_bonds_parted": {"H–O": 1}, "largest_move_of_a_slab_atom_but_H_ang": 0.59, "bader_charge_e": 1.24, "atoms'_Hirshfeld_moments_muB": [0.0, 0.0, 0.0, 0.0, 0.0, 0.0], "moment_of_the_cell_muB": 0.0, "highest_filled_and_lowest_empty_level_on_the_mesh_from_the_vacuum_eV": [-3.53, -2.41], "distance_to_its_periodic_image_ang": 9.8, "atoms_from_its_middle_ang": ["Mo 1.61 -0.04 0.76", "Mo -0.71 1.48 0.58", "Mo -1.56 -0.26 -0.95", "Mo -0.45 -0.56 1.58", "Mo 0.79 0.92 -1.18", "Mo 0.33 -1.55 -0.80"], "nearest_slab_atoms_ang": ["H -1.41 -1.92 -0.10", "O -3.08 -0.37 -2.35", "O 0.49 -3.29 -2.30", "O 2.18 2.15 -2.60", "H -0.27 -3.88 -2.19", "H 3.01 2.37 -2.16", "Si -3.00 0.32 -3.77", "Si 0.73 -2.77 -3.86", "O -1.81 1.42 -3.83"]}}, "states_in_HSE06+D3(BJ)": {"heaped": {"moment_of_the_cell_muB": 0.0, "highest_filled_and_lowest_empty_level_on_the_mesh_from_the_vacuum_eV": [-3.52, -2.18]}, "clean slab": {"band_edges_from_the_vacuum_on_a_2x2_mesh_through_Gamma_eV": [-9.17, -1.4]}}, "lone_adatom": {"binding_against_the_free_atom_eV": {"r²SCAN+rVV10": 0.38, "PBEsol": 0.3, "rev-vdW-DF2": 0.34, "HSE06+D3(BJ)": 0.47}, "in_r²SCAN+rVV10": {"each_atom's_nearest_in_the_slab_ang": ["O 2.51, H 2.56, O 2.85"], "heights_over_the_clean_slab's_highest_atom_but_H_ang": [1.02], "largest_move_of_a_slab_atom_but_H_ang": 0.31, "bader_charge_e": 0.17, "atoms'_Hirshfeld_moments_muB": [5.4], "moment_of_the_cell_muB": 6.0, "highest_filled_and_lowest_empty_level_on_the_mesh_from_the_vacuum_eV": [-3.98, -1.86]}}, "free_atom's_unpaired_electrons": {"r²SCAN+rVV10": 6.0, "PBEsol": 6.0, "rev-vdW-DF2": 6.0, "HSE06+D3(BJ)": 6.0}, "bulk_metal_cohesive_energy_eV": {"r²SCAN+rVV10": 5.99, "PBEsol": 7.12, "rev-vdW-DF2": 6.76}, "clean_slab_in_r²SCAN+rVV10": {"band_edges_from_the_vacuum_on_a_2x2_mesh_through_Gamma_eV": [-8.31, -1.59]}, "other_runs": "Those of the lone adatom, the clean slab and the other references are in this pair's record of two atoms, and each smaller cluster's in its own.", "notes_on_the_results": {"doubts": ["Under the heaped cluster of 5, a slab atom over 4.5 Å away moved by 0.4 Å, so its energy may include a change of the surface itself.", "Under the heaped cluster, a slab atom over 4.5 Å away moved by 1.5 Å, so its energy may include a change of the surface itself.", "With 1, 2, 3, 4, 5 and 6 Mo a reacted structure lies lower in r²SCAN+rVV10, so the intact ones that the energies use are only metastable.", "The program questioned the state or energy of the lone adatom in HSE06+D3(BJ) (dispersion_reference_change)."]}, "run_times": ["relaxations with a learned potential, and not DFT, 5 runs (118 atoms): 1 to 75 s each on one shared H100.", "search for a cluster's structures on the learned potential PET-MAD-S v1.6.0 (118 atoms): 1,099 s on 8 vCPUs (Intel Xeon).", "search for a cluster's structures on the learned potential PET-OMat-S v1.0.0 (118 atoms): 1,219 s on 8 vCPUs (AMD EPYC).", "r²SCAN+rVV10 points of a first look at a cluster, in the DFT code, 10 runs (118 atoms): 210 to 380 s each on 8 vCPUs (AMD EPYC).", "r²SCAN+rVV10 points of a first look at a cluster (first steps chosen on PET-OMat-S v1.0.0, corrected to them), in the DFT code, 7 runs (118 atoms): 226 to 342 s each on 8 vCPUs (AMD EPYC).", "r²SCAN+rVV10 points of a first look at a cluster (first steps chosen on PET-MAD-S v1.6.0, corrected to them), in the DFT code, 4 runs (118 atoms): 285 to 390 s each on 8 vCPUs (AMD EPYC).", "r²SCAN+rVV10 points that relax a cluster (first steps chosen on PET-MAD-S v1.6.0, corrected to them), in the DFT code, 2 runs (118 atoms): 490 to 963 s each on 8 vCPUs (AMD EPYC).", "r²SCAN+rVV10 points that relax a cluster, in the DFT code, 6 runs (118 atoms): 95 to 877 s each on 8 vCPUs (AMD EPYC, Intel Xeon).", "r²SCAN+rVV10 points that relax a cluster, with the search for lower states (first steps chosen on PET-MAD-S v1.6.0, corrected to them), in the DFT code, 2 runs (118 atoms): 750 to 2,085 s each on 16 vCPUs (AMD EPYC).", "r²SCAN+rVV10 points that relax a cluster, with the search for lower states, in the DFT code, 6 runs (118 atoms): 303 to 1,091 s each on 16 vCPUs (AMD EPYC).", "r²SCAN+rVV10 points that relax a cluster (first steps chosen on PET-OMat-S v1.0.0, corrected to them), in the DFT code, 4 runs (118 atoms): 497 to 1,185 s each on 8 vCPUs (AMD EPYC).", "PBEsol points that relax a cluster, with the search for lower states, in the DFT code (118 atoms): 154 s on 16 vCPUs (AMD EPYC).", "rev-vdW-DF2 points that relax a cluster, with the search for lower states, in the DFT code (118 atoms): 205 s on 16 vCPUs (AMD EPYC).", "HSE06+D3(BJ) single point of a cluster on its slab, with the search for lower states, in the DFT code (118 atoms): 66 s on one H200.", "r²SCAN+rVV10 single points of a cluster lifted off its slab, with the search for lower states, in the DFT code (6 atoms): 156 s on 8 vCPUs (AMD EPYC)."]}